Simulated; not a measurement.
{"title": "Ordered monolayers of R–PO(OH)₂ (R = 11-hydroxyundecyl) on bare monoclinic ZrO₂(-111)", "method": "Plane-wave PAW DFT in VASP 6.6.1, at 0 K with no vibrations. rev-vdW-DF2 relaxed the structures, and r²SCAN+rVV10, optB88-vdW and BEEF-vdW are single points on those. The three vdW-DFs use VASP's recommended PAW datasets at 500 eV, and r²SCAN+rVV10 harder ones at 600 eV. The single points have real-space projectors, a dipole correction and on a metal a finer mesh of k-points than the relaxations. Smearing is Gaussian, of 0.15 eV on a metal and otherwise 0.03, and energies are extrapolated to none. At each density, rigid molecules with extended chains were packed from random starts, the learned potential PET-MAD-S with D3 relaxed and varied the best of those, and DFT relaxed the lowest few. The free molecule is the lowest of up to four conformers, with its chain extended. A second search on the potential began from the lowest arrangements of the heads and their protons that it had found with ethyl tails.", "known_errors": "This kind of calculation missed our marks against measured monolayers, each of which was compared at its measured density, or else at the one with the lowest energy per molecule. For 33 layers the change of work function was off by 0.5 to 0.6 eV (69 to 87%, by the functional), mostly too negative, which is about as poor as guessing one value. Only 8 of those were measured from a clean face, and there rev-vdW-DF2 was off by 0.4 eV (56%). The tilts of 22 were off by 23° (109%), mostly too large. The thicknesses of 13 were off by 18%, and the densities of 18 by 19%, both mostly too small. The energies are unchecked. A second, harder search of 55 random layers found a packing over 0.1 eV lower for 3 of them, by up to 0.3 eV (16%). It moved their changes of work function, which depend strongly on the packing, by about 0.14 eV (12%) on average, and by up to 1.6 eV. Finer k-points moved 16 layers' energies by at most 0.02 eV (0.3% on average). The layer is a perfect crystal with at most three molecules in its cell, on a flat face. So small a cell can space the heads unevenly, which overstates a layer's crowding. A real layer has disordered chains, domains and pinholes, and may rebuild the face, as thiolates do on Cu, Ag and Au by binding adatoms. The search started from the stated form of the head, with acidic protons free to move, so another form may be lower. No barrier to forming the layer, or to its falling apart, was calculated. The energies leave out the entropy that a gas loses on binding, and any solvent, so they don't by themselves say which density forms. ", "face": {"name": "bare monoclinic ZrO₂(-111)", "made": "The slab was cut from the bulk crystal, with 3 trilayers, of which the lowest is held. Its back is bare and relaxed. It keeps the lattice constants of r²SCAN+rVV10, and was relaxed again in each layer's own cell."}, "molecule": {"formula": "C₁₁H₂₅O₄P", "smiles": "OP(=O)(O)CCCCCCCCCCCO", "R": "11-hydroxyundecyl"}, "equation": "R–PO(OH)₂ → RPO₃H* + H*", "notation": "* marks what is on the face, and a negative energy is downhill from the clean face and the gas. The H* is on one of the face's anions. A tilt is from the face's normal, and the thickness runs from the clean face's highest atom to each molecule's highest, both other than H, and is averaged over the cell's molecules. The change of work function is that of the vacuum level over the face, against that under the slab. It leaves out band bending.", "layers": [{"molecules_per_nm²": 4.51, "area_per_molecule_Å²": 22.2, "molecules_in_the_cell": 2, "k_points": "3×3", "energy_of_the_equation_per_molecule_eV": {"rev-vdW-DF2": -3.46, "r²SCAN+rVV10": -3.75, "optB88-vdW": -3.98, "BEEF-vdW": -2.56}, "energy_per_area_in_rev-vdW-DF2_eV_per_nm²": -15.6, "change_of_work_function_eV": {"rev-vdW-DF2": -0.82, "r²SCAN+rVV10": -0.77, "optB88-vdW": -0.8, "BEEF-vdW": -0.7}, "tilt_of_each_tail_degrees": [33, 40], "thickness_Å": 14.6, "gauche_bonds_within_the_cell's_tails": 0, "each_molecule's_bonds_to_the_face_Å": ["O–Zr 2.18, O–Zr 2.20", "O–Zr 2.18"], "packings_relaxed_with_the_potential": 480, "DFT's_other_packings_above_it_eV_per_molecule": [0.0, 0.17], "doubts": ["Some of these results are doubtful; see the notes after them."], "notes_on_the_results": {"doubts": ["A proton has passed between the cell's heads, which hold 0 and 2 acidic H, so the equation gives only their average form."]}}, {"molecules_per_nm²": 2.25, "area_per_molecule_Å²": 44.3, "molecules_in_the_cell": 1, "k_points": "3×3", "energy_of_the_equation_per_molecule_eV": {"rev-vdW-DF2": -4.13, "r²SCAN+rVV10": -4.57, "optB88-vdW": -4.6, "BEEF-vdW": -3.43}, "energy_per_area_in_rev-vdW-DF2_eV_per_nm²": -9.3, "change_of_work_function_eV": {"rev-vdW-DF2": -0.4, "r²SCAN+rVV10": -0.33, "optB88-vdW": -0.39, "BEEF-vdW": -0.3}, "tilt_of_each_tail_degrees": [67], "thickness_Å": 8.2, "gauche_bonds_within_the_cell's_tails": 0, "each_molecule's_bonds_to_the_face_Å": ["O–Zr 2.11, O–Zr 2.14, O–Zr 2.34"], "packings_relaxed_with_the_potential": 236, "DFT's_other_packings_above_it_eV_per_molecule": [0.0, 0.09], "notes_on_the_results": {"doubts": ["Protons moved as it relaxed. In each cell the molecules have given 2 to the face, where by the equation they give 1. The values are of the relaxed structure."]}}], "between_the_densities": {"molecules_per_nm²_with_the_lowest_energy_per_molecule": {"rev-vdW-DF2": 2.25, "r²SCAN+rVV10": 2.25, "optB88-vdW": 2.25, "BEEF-vdW": 2.25}, "one_density_is_within_0.05_eV_of_the_lowest_in_every_method": true, "energy_of_each_added_molecule_eV": {"from 2.25 to 4.51 per nm²": {"rev-vdW-DF2": -2.8, "r²SCAN+rVV10": -2.9, "optB88-vdW": -3.4, "BEEF-vdW": -1.7}}, "note": "An added molecule's energy is a small difference between two layers, which magnifies their errors several times."}, "structure_of_one_layer": {"molecules_per_nm²": 4.51, "cell_Å": [[6.32, 3.705, 0.0], [-5.65, 3.705, 0.0], [0.0, 0.0, 48.0]], "atoms_Å": ["O -3.97 3.23 1.00 held", "O 5.03 4.15 1.45 held", "O -1.21 4.24 1.54 held", "Zr -2.44 2.35 1.90 held", "O 2.58 4.36 1.93 held", "Zr 3.83 2.60 2.15 held", "Zr 0.66 3.83 2.43 held", "O 1.80 2.03 2.14 held", "Zr 0.59 0.35 2.43 held", "O 0.23 5.85 2.95 held", "O -0.56 2.26 3.15 held", "O -3.38 3.10 3.50 held", "O 3.76 2.95 4.15", "O 1.04 3.92 4.53", "O 0.24 0.29 4.75", "Zr -0.12 5.78 5.09", "O -1.40 4.16 5.26", "Zr -0.27 2.30 5.30", "Zr -3.36 3.54 5.51", "O -2.23 1.72 5.56", "Zr 2.82 3.85 5.79", "O 1.79 1.87 6.05", "O 1.66 5.68 6.34", "O 4.54 2.96 6.68", "O -0.28 2.65 7.36", "O -3.04 3.66 7.73", "O 2.43 3.70 7.93", "Zr 1.43 1.75 8.17", "O 0.20 0.14 8.55", "Zr 1.98 5.71 8.56", "Zr 4.53 3.33 8.75", "O -0.01 5.11 8.68", "Zr -1.25 3.50 9.01", "O -2.31 1.61 9.17", "O -2.49 5.42 9.51", "O 0.50 2.60 9.85", "O -4.55 2.24 10.73", "P -5.59 3.08 11.55", "O -5.02 4.51 11.75", "O -6.96 3.09 10.86", "C -5.71 2.35 13.21", "C -6.53 3.24 14.16", "C -6.51 2.89 15.66", "C -7.23 4.01 16.42", "C -7.29 3.91 17.95", "C -7.99 5.14 18.54", "C -8.13 5.17 20.06", "C -8.81 6.45 20.56", "C -8.99 6.52 22.08", "C -9.62 7.84 22.53", "C -9.79 7.94 24.03", "O -10.09 9.32 24.37", "H -3.32 1.78 11.71", "H -4.68 2.25 13.58", "H -6.10 1.32 13.12", "H -7.58 3.31 13.81", "H -6.15 4.27 14.09", "H -6.99 1.91 15.85", "H -5.47 2.80 16.01", "H -8.27 4.09 16.03", "H -6.75 4.96 16.15", "H -7.83 2.99 18.26", "H -6.27 3.83 18.37", "H -7.44 6.05 18.21", "H -9.00 5.24 18.08", "H -8.72 4.29 20.39", "H -7.14 5.06 20.53", "H -8.22 7.32 20.23", "H -9.79 6.56 20.07", "H -9.61 5.67 22.42", "H -8.01 6.40 22.58", "H -10.60 7.99 22.04", "H -8.99 8.68 22.19", "H -8.87 7.62 24.55", "H -10.61 7.29 24.38", "H -10.62 9.34 25.19", "O -1.65 3.67 11.15", "P -1.75 3.03 12.52", "O -2.63 1.72 12.45", "O -0.37 2.62 13.14", "C -2.49 4.22 13.63", "C -2.68 3.85 15.10", "C -3.47 4.98 15.76", "C -3.61 4.93 17.28", "C -4.34 6.17 17.78", "C -4.51 6.27 19.29", "C -5.20 7.57 19.70", "C -5.42 7.74 21.20", "C -6.09 9.07 21.54", "C -6.40 9.26 23.02", "C -7.11 10.59 23.29", "O -7.58 10.74 24.62", "H 0.08 1.82 12.60", "H -3.46 4.45 13.15", "H -1.89 5.14 13.54", "H -1.70 3.72 15.60", "H -3.21 2.89 15.20", "H -3.00 5.94 15.49", "H -4.48 5.02 15.30", "H -2.61 4.87 17.74", "H -4.15 4.01 17.59", "H -3.80 7.07 17.42", "H -5.34 6.22 17.30", "H -5.09 5.41 19.67", "H -3.52 6.20 19.78", "H -4.61 8.43 19.32", "H -6.18 7.64 19.18", "H -6.03 6.91 21.59", "H -4.45 7.66 21.73", "H -5.46 9.90 21.17", "H -7.04 9.15 20.96", "H -5.47 9.21 23.62", "H -7.03 8.44 23.38", "H -7.94 10.71 22.57", "H -6.41 11.44 23.10", "H -8.46 10.28 24.67", "H -2.49 5.43 10.49", "H 0.49 1.94 10.61"]}, "run_times": ["rev-vdW-DF2 relaxation of a molecule in VASP, with the learned potential PET-MAD-S choosing the steps, 4 runs (41 atoms): 391 to 635 s each on 32 vCPUs (AMD EPYC).", "single points of a molecule in VASP, in rev-vdW-DF2, optB88-vdW, BEEF-vdW (41 atoms): 490 s on 32 vCPUs (AMD EPYC).", "single points of a molecule in VASP, in r²SCAN+rVV10 (41 atoms): 431 s on 32 vCPUs (AMD EPYC).", "search over packings with the learned potential PET-MAD-S and D3, 10 runs (62 to 118 atoms): 543 to 2,158 s each on 32 vCPUs (AMD EPYC, Intel Xeon).", "rev-vdW-DF2 relaxation in VASP, with the learned potential PET-MAD-S choosing the steps, 6 runs (77 to 118 atoms): 422 to 1,818 s each on 32 vCPUs (AMD EPYC).", "rev-vdW-DF2 relaxation in VASP, with the learned potential PET-MAD-S choosing the steps, 3 runs (36 atoms): 671 to 1,030 s each on 16 vCPUs (AMD EPYC).", "single points in VASP, in rev-vdW-DF2, optB88-vdW, BEEF-vdW, 2 runs (77 to 118 atoms): 749 to 990 s each on 32 vCPUs (AMD EPYC).", "single points in VASP, in r²SCAN+rVV10, 3 runs (36 to 118 atoms): 1,068 to 1,510 s each on 32 vCPUs (AMD EPYC).", "single points in VASP, in rev-vdW-DF2, with spin, 2 runs (77 to 118 atoms): 502 to 1,163 s each on 32 vCPUs (AMD EPYC, Intel Xeon).", "single points in VASP, in rev-vdW-DF2, optB88-vdW, BEEF-vdW (36 atoms): 792 s on 16 vCPUs (AMD EPYC).", "search over packings with the learned potential PET-MAD-S and D3, 10 runs (49 to 77 atoms): 247 to 517 s each on 16 vCPUs (AMD EPYC)."]}